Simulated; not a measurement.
{"material": "F-43m CdSe(110) on F-43m TiCoSb(110)", "family": "junctions of semiconductors and insulators", "design": {"substrate": "TiCoSb", "film": "CdSe F-43m", "fit": 1}, "method": "One abrupt interface between two stoichiometric slabs in vacuum, at 0 K, with the film strained to the substrate. Indices are on the axes of each space group's standard setting. Each crystal was relaxed beforehand in r²SCAN+rVV10 in VASP. The learned potential PET-MAD ranked its faces and endings, and with D3 chose the arrangement, and but for magnetic metals and some other magnets set the film's thinning and inner displacements and each slab's far face, which DFT holds as they are. r²SCAN+rVV10 in our DFT code (PAW, 480 eV, dipole correction) relaxed up to 6 Å on each side of the interface, and the same atoms of each slab alone, for up to three pairs of endings. The values are those of the pair with the highest work of separation less the cost of its two cuts, which is the potential's less what the bare slabs gain in DFT. Band edges are those of the unstrained bulk crystals in HSE06, plus any spin–orbit shift from r²SCAN in VASP, lined up by the atoms' potentials in each slab's middle, and followed to the interface along any field there.", "check_against_measurements": {"summary": "The valence offsets were compared with published measurements on 103 pairs, whatever face was measured, and the conduction offsets on 40, many of them derived from measured gaps. They were 0.91 and 0.93 eV off (root mean square). Half of the valence offsets were within 0.38 eV, but 19 missed by over 1 eV, and the worst by 3.9 eV. Sorted afterwards, those with a face that is said to be made neutral by a partly filled plane, or with a warning of a field, did no better than predicting no change, and those with a gap of over 6 eV were about 1.2 eV off. The work and the dipole are unchecked. About a fifth of the library was added after this comparison: most of its magnets, ordered alloys and semimetals, every crystal of over 24 atoms, and those with Pr, Nd or a noble gas.", "properties": {"valence offset": {"bar": "missed, with a mean error in a change of 0.92 eV, against a bar of 0.35 and 1.76 for predicting no change", "least_change_taken_as_resolved": "0.95 eV"}, "conduction offset": {"bar": "missed, with a mean error in a change of 0.70 eV, against a bar of 0.35 and 1.42 for predicting no change", "least_change_taken_as_resolved": "0.95 eV"}}}, "known_limit": "Our DFT code often warns that a k-mesh, which is shifted off Γ, lacks the crystal's symmetry. For 107 bulk crystals with that warning, the HSE06 gaps were within 0.1 eV of VASP's. Its effect on the slabs is untested.", "warnings": ["Nothing tests how far the two crystals would react in time, or whether this interface could be grown. Other faces, endings or oxygen contents can give very different values."], "caution": "Some of these results are doubtful; see the notes after them.", "substrate": {"formula": "TiCoSb", "space_group": "F-43m", "lattice_lengths_A": [5.84, 5.84, 5.84], "face": "(110)", "cells_in_the_ending": 1, "outer_planes_before_relaxing": "TiCoSb, TiCoSb at 2.1 Å", "on_the_relaxed_bare_face": "each element's outermost atom lies at a depth of 0.0 Å for Sb, 0.4 Å for Ti and 0.4 Å for Co", "hse06_gap_eV": 1.4, "r2scan_rvv10_gap_without_spin_orbit_coupling_eV": 1.21, "spin_orbit_coupling_included": true, "bare_ionisation_energy_eV": 4.84, "bare_electron_affinity_eV": 3.44}, "film": {"formula": "CdSe", "space_group": "F-43m", "lattice_lengths_A": [6.111, 6.111, 6.111], "face": "(110)", "cells_in_the_ending": 1, "outer_planes_before_relaxing": "CdSe, CdSe at 2.2 Å", "on_the_relaxed_bare_face": "each element's outermost atom lies at a depth of 0.0 Å for Se and 0.8 Å for Cd", "note": "The lattice lengths are the unstrained crystal's, and the bare levels the strained film's.", "hse06_gap_eV": 1.39, "r2scan_rvv10_gap_without_spin_orbit_coupling_eV": 1.01, "spin_orbit_coupling_included": true, "bare_ionisation_energy_eV": 6.12, "bare_electron_affinity_eV": 4.73}, "fit": "1 cell of CdSe(110) on 1 of TiCoSb(110), with [1-10] along [1-10], in 24.1 Å² and 55 atoms; the film is strained by −4.4% and −4.4% in the plane and +4.8% along its normal", "values": {"valence_offset_eV": -1.17, "conduction_offset_eV": -1.18, "work_of_separation_J_per_m2": 1.84, "shortest_distance_across_A": 2.37, "interface_dipole_eV": 0.11, "alignment": "staggered (type II), with the lower conduction edge in CdSe and the higher valence edge in TiCoSb"}, "standard_errors": {"valence_offset_eV": 0.2, "conduction_offset_eV": 0.2, "interface_dipole_eV": 0.2}, "definitions": {"valence_offset_eV": "The film's valence edge less the substrate's.", "conduction_offset_eV": "The film's conduction edge less the substrate's.", "work_of_separation_J_per_m2": "The energy to part the interface into two relaxed slabs, with the film still strained.", "shortest_distance_across_A": "The shortest distance between an atom of the substrate and one of the film.", "interface_dipole_eV": "How far joining raises the film's levels against the substrate's, from where a common vacuum level puts them.", "standard_errors": "Rough allowances for tied endings, a field in a slab, charge in r²SCAN's bands or a semimetal's gap on the k-mesh. They aren't statistical, and leave out the method's own error."}, "search": ["the learned potential PET-MAD, with D3's dispersion, relaxed 32 placings, and has a work of separation of 1.94 J/m² for this one", "TiCoSb ends, before relaxing and in one cell of its face, in TiCoSb, TiCoSb at 2.1 Å", "CdSe ends, before relaxing and in one cell of its face, in CdSe, CdSe at 2.2 Å"], "other_endings": [], "bonding": "shortest distance across 2.37 Å (Se–Co, the film's atom first); contacts within 1.17 times their covalent radii and 0.7 Å of both atoms' shortest: Se–Co 4.1 per nm² at 2.37 Å, Cd–Sb 4.1 per nm² at 2.76 Å, Se–Ti 8.3 per nm² at 2.85–2.86 Å, Cd–Ti 4.1 per nm² at 2.89 Å", "structure": {"cell_A": [[4.129, 0.0, 0.0], [0.0, 5.84, 0.0], [0.0, 0.0, 60.48]], "symbols": "Ti Co Sb Ti Co Sb Ti Co Sb Ti Co Sb Ti Co Sb Ti Co Sb Ti Co Sb Ti Co Sb Ti Co Sb Ti Co Sb Ti Co Sb Cd Se Cd Se Cd Se Cd Se Cd Se Cd Se Cd Se Cd Se Cd Se Cd Se Cd Se", "substrate_atoms": 33, "positions_from_the_learned_potential_A": [[4.13, 5.75, 7.64], [2.06, 4.3, 7.67], [4.13, 2.81, 7.32], [2.07, 2.92, 9.48], [4.13, 1.41, 9.55], [2.06, 5.84, 9.6], [0.0, 5.83, 11.63], [2.06, 4.37, 11.64], [4.13, 2.91, 11.59], [2.06, 2.92, 13.66], [0.0, 1.46, 13.66], [2.06, 0.0, 13.66], [0.0, 0.0, 15.73], [2.06, 4.38, 15.73], [0.0, 2.92, 15.73], [2.06, 2.92, 17.79], [0.0, 1.46, 17.79], [2.06, 0.0, 17.79], [0.0, 0.0, 19.86], [2.06, 4.38, 19.86], [0.0, 2.92, 19.86], [2.06, 2.92, 21.92], [0.0, 1.46, 21.92], [2.06, 0.0, 21.92], [0.0, 5.83, 23.96], [2.06, 4.37, 23.96], [4.13, 2.91, 23.98], [2.07, 2.93, 26.03], [4.13, 1.44, 26.04], [2.06, 0.02, 25.98], [0.0, 5.79, 28.04], [2.06, 4.42, 27.99], [0.0, 2.91, 28.08], [4.11, 0.94, 52.37], [2.04, 5.49, 53.16], [2.04, 4.35, 50.81], [4.11, 2.76, 50.57], [4.11, 1.36, 48.34], [2.04, 5.61, 48.45], [2.04, 4.33, 46.14], [4.1, 2.75, 46.14], [4.1, 1.42, 43.88], [2.04, 5.67, 43.88], [2.04, 4.33, 41.62], [4.1, 2.75, 41.61], [4.1, 1.42, 39.35], [2.04, 5.67, 39.35], [2.04, 4.33, 37.09], [4.1, 2.75, 37.09], [4.1, 1.32, 34.94], [2.04, 5.6, 34.75], [2.04, 4.34, 32.43], [4.1, 2.75, 32.68], [4.09, 1.54, 30.47], [2.04, 5.56, 30.06]], "relaxed_positions_A": [[4.13, 5.75, 7.64], [2.06, 4.3, 7.67], [4.13, 2.81, 7.32], [2.07, 2.92, 9.48], [4.13, 1.41, 9.55], [2.06, 5.84, 9.6], [0.0, 5.83, 11.63], [2.06, 4.37, 11.64], [4.13, 2.91, 11.59], [2.06, 2.92, 13.66], [0.0, 1.46, 13.66], [2.06, 0.0, 13.66], [0.0, 0.0, 15.73], [2.06, 4.38, 15.73], [0.0, 2.92, 15.73], [2.06, 2.92, 17.79], [0.0, 1.46, 17.79], [2.06, 0.0, 17.79], [0.0, 0.0, 19.86], [2.06, 4.38, 19.86], [0.0, 2.92, 19.86], [2.06, 2.92, 21.92], [0.0, 1.46, 21.92], [2.06, 0.0, 21.92], [-0.0, 5.83, 23.98], [2.06, 4.38, 23.98], [4.13, 2.91, 23.99], [2.06, 2.94, 26.06], [4.13, 1.44, 26.06], [2.06, 0.02, 26.02], [-0.0, 5.8, 28.12], [2.06, 4.41, 28.0], [-0.0, 2.92, 28.1], [4.11, 0.93, 52.43], [2.05, 5.48, 53.21], [2.05, 4.34, 50.86], [4.11, 2.75, 50.62], [4.11, 1.35, 48.4], [2.05, 5.6, 48.5], [2.04, 4.33, 46.2], [4.11, 2.74, 46.2], [4.11, 1.41, 43.93], [2.04, 5.66, 43.93], [2.04, 4.33, 41.67], [4.11, 2.74, 41.67], [4.11, 1.41, 39.41], [2.04, 5.66, 39.4], [2.04, 4.33, 37.14], [4.11, 2.74, 37.14], [4.11, 1.34, 34.94], [2.04, 5.6, 34.82], [2.05, 4.39, 32.45], [4.11, 2.78, 32.74], [4.11, 1.57, 30.51], [2.06, 5.57, 30.07]], "largest_force_eV_per_A": 0.014}, "notes_on_the_results": {"warnings": ["Alone, the slab of TiCoSb has states deep in its gap, as a face that isn't fully reconstructed does. Its bare levels, the dipole and the work may therefore be far from a real surface's, and so may the line-up where the crystals hardly bond.", "In r²SCAN's narrower gaps the two crystals' bands overlap, so charge that passes between them may make the offsets too small."]}, "run_times": ["structure search with the learned potential PET-MAD and D3 (55 atoms): 105 s on 16 vCPUs (AMD EPYC).", "r²SCAN+rVV10 potentials and edges of a bulk crystal in our DFT code, 2 runs (2 to 3 atoms): 6 to 10 s each on 16 vCPUs (Intel Xeon).", "HSE06 band edges of a bulk crystal in our DFT code, 2 runs (2 to 3 atoms): 9 to 11 s each on 16 vCPUs (AMD EPYC, Intel Xeon).", "r²SCAN+rVV10 relaxation of a slab in our DFT code, 3 runs (22 to 55 atoms): 37 to 345 s each on 16 vCPUs (AMD EPYC, Intel Xeon).", "r²SCAN+rVV10 single point of a slab in our DFT code, 3 runs (22 to 55 atoms): 21 to 245 s each on 16 vCPUs (AMD EPYC, Intel Xeon)."]}